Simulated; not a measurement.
{"formula": "Cs3Al2As3", "space_group": "P2_1/m", "property": "band gap", "method": {"name": "HSE06, without phonons or spin–orbit coupling, but for the values that name the coupling", "program": "dft", "known_error": "In our tests on 150 semiconductors to which it gave 1 to 4 eV, HSE06 missed the measured gap by 0.3 eV on average, and was up to about 1 eV too narrow in ionic ones."}, "notes": ["Coordinates of k are in the reciprocal axes of the conventional cell."], "values": {"band_gap_eV": 1.84, "gap_type": "direct", "valence_top_at": "zone-boundary point k = (0.5, 0, 0)", "conduction_bottom_at": "zone-boundary point k = (0.5, 0, 0)", "least_direct_gap_eV": 1.84, "band_gap_with_spin_orbit_eV": 1.83}, "structure": {"cell": {"a": 8.093, "b": 6.022, "c": 10.904, "beta": 109.52}, "sites": [["Cs", "2e", 0.0284, 0.25, 0.1454], ["Cs", "2e", 0.3482, 0.25, 0.9396], ["Cs", "2e", 0.9632, 0.25, 0.5957], ["Al", "4f", 0.49, 0.0002, 0.3498], ["As", "2e", 0.3262, 0.25, 0.4638], ["As", "2e", 0.6704, 0.25, 0.2703], ["As", "2e", 0.7083, 0.25, 0.8128]], "relaxed_in": "r²SCAN+rVV10", "starting_structure": "a guess, made by putting other elements into another crystal's structure, and relaxing or resizing it with learned potentials"}, "ground_state": {"method": "r²SCAN+rVV10", "program": "dft", "energy_above_hull_meV_per_atom": 0, "band_gap_eV": 1.48, "magnetic_order": "none"}, "notes_on_the_results": {"notes": ["The gap with spin–orbit coupling is HSE06's, less the 0.01 eV that the coupling takes from the gap in r²SCAN on this structure."]}, "run_times": {"this_property": ["HSE06 single point with band energies (16 atoms, 36 k-points, bands at 5 k-points): 31 s on 32 vCPUs (Intel Xeon).", "r²SCAN single point (16 atoms, 24 k-points): 21 s on 4 vCPUs (Intel Xeon).", "r²SCAN single point (16 atoms, 72 k-points): 24 s on 16 vCPUs (Intel Xeon).", "r²SCAN single point with band energies, 2 runs (16 atoms, 24 k-points): 10 s (bands at 23 k-points) and 24 s (bands at 60 k-points) on 16 vCPUs (Intel Xeon).", "r²SCAN+SOC single point with band energies (16 atoms, 24 k-points, with a search for the band edges over many further k-points): 28 s on 16 vCPUs (Intel Xeon).", "Together these used 41 vCPU-minutes.", "Of these, the runs added for a study of the band edges with spin–orbit coupling (methods run: r²SCAN, r²SCAN+SOC) used 24 vCPU-minutes.", "A calculation may also rest on runs that weren't added for it."]}}